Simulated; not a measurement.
{"material": "Fm-3m BaTe(100) on F-43m ScPdSb(110)", "family": "junctions of semiconductors and insulators", "design": {"substrate": "ScPdSb", "film": "BaTe", "fit": 1}, "method": "One abrupt interface between two stoichiometric slabs in vacuum, at 0 K, with the film strained to the substrate. Indices are on the axes of each space group's standard setting. Each crystal was relaxed beforehand in r²SCAN+rVV10 in VASP. The learned potential PET-MAD ranked its faces and endings, and with D3 chose the arrangement, and but for magnetic metals and some other magnets set the film's thinning and inner displacements and each slab's far face, which DFT holds as they are. r²SCAN+rVV10 in our DFT code (PAW, 480 eV, dipole correction) relaxed up to 6 Å on each side of the interface, and the same atoms of each slab alone, for up to three pairs of endings. The values are those of the pair with the highest work of separation less the cost of its two cuts, which is the potential's less what the bare slabs gain in DFT. Band edges are those of the unstrained bulk crystals in HSE06, plus any spin–orbit shift from r²SCAN in VASP, lined up by the atoms' potentials in each slab's middle, and followed to the interface along any field there.", "check_against_measurements": {"summary": "The valence offsets were compared with published measurements on 103 pairs, whatever face was measured, and the conduction offsets on 40, many of them derived from measured gaps. They were 0.91 and 0.93 eV off (root mean square). Half of the valence offsets were within 0.38 eV, but 19 missed by over 1 eV, and the worst by 3.9 eV. Sorted afterwards, those with a face that is said to be made neutral by a partly filled plane, or with a warning of a field, did no better than predicting no change, and those with a gap of over 6 eV were about 1.2 eV off. The work and the dipole are unchecked. About a fifth of the library was added after this comparison: most of its magnets, ordered alloys and semimetals, every crystal of over 24 atoms, and those with Pr, Nd or a noble gas.", "properties": {"valence offset": {"bar": "missed, with a mean error in a change of 0.92 eV, against a bar of 0.35 and 1.76 for predicting no change", "least_change_taken_as_resolved": "0.95 eV"}, "conduction offset": {"bar": "missed, with a mean error in a change of 0.70 eV, against a bar of 0.35 and 1.42 for predicting no change", "least_change_taken_as_resolved": "0.95 eV"}}}, "known_limit": "Our DFT code often warns that a k-mesh, which is shifted off Γ, lacks the crystal's symmetry. For 107 bulk crystals with that warning, the HSE06 gaps were within 0.1 eV of VASP's. Its effect on the slabs is untested.", "warnings": ["Nothing tests how far the two crystals would react in time, or whether this interface could be grown. Other faces, endings or oxygen contents can give very different values."], "substrate": {"formula": "ScPdSb", "space_group": "F-43m", "lattice_lengths_A": [6.328, 6.328, 6.328], "face": "(110)", "cells_in_the_ending": 1, "outer_planes_before_relaxing": "ScPdSb, ScPdSb at 2.2 Å", "on_the_relaxed_bare_face": "each element's outermost atom lies at a depth of 0.0 Å for Sb, 0.3 Å for Sc and 0.3 Å for Pd", "hse06_gap_eV": 0.4, "r2scan_rvv10_gap_without_spin_orbit_coupling_eV": 0.33, "spin_orbit_coupling_included": true, "bare_ionisation_energy_eV": 3.98, "bare_electron_affinity_eV": 3.58}, "film": {"formula": "BaTe", "space_group": "Fm-3m", "lattice_lengths_A": [7.02, 7.02, 7.02], "face": "(100)", "cells_in_the_ending": 1, "outer_planes_before_relaxing": "BaTe, BaTe at 3.5 Å", "on_the_relaxed_bare_face": "each element's outermost atom lies at a depth of 0.0 Å for Te and 0.1 Å for Ba", "note": "The lattice lengths are the unstrained crystal's, and the bare levels the strained film's.", "hse06_gap_eV": 2.04, "r2scan_rvv10_gap_without_spin_orbit_coupling_eV": 1.92, "spin_orbit_coupling_included": true, "bare_ionisation_energy_eV": 4.5, "bare_electron_affinity_eV": 2.46}, "fit": "6 cells of BaTe(100) on 5 of ScPdSb(110), with [01-3] along [1-11], in 141.6 Å² and 222 atoms; the film is strained by +0.8% and −5.0% in the plane and +0.7% along its normal", "values": {"valence_offset_eV": -1.8, "conduction_offset_eV": -0.16, "work_of_separation_J_per_m2": 0.75, "shortest_distance_across_A": 2.89, "interface_dipole_eV": -1.29, "alignment": "staggered (type II), with the lower conduction edge in BaTe and the higher valence edge in ScPdSb"}, "standard_errors": {}, "definitions": {"valence_offset_eV": "The film's valence edge less the substrate's.", "conduction_offset_eV": "The film's conduction edge less the substrate's.", "work_of_separation_J_per_m2": "The energy to part the interface into two relaxed slabs, with the film still strained.", "shortest_distance_across_A": "The shortest distance between an atom of the substrate and one of the film.", "interface_dipole_eV": "How far joining raises the film's levels against the substrate's, from where a common vacuum level puts them."}, "search": ["the learned potential PET-MAD, with D3's dispersion, relaxed 32 placings, and has a work of separation of 0.79 J/m² for this one", "ScPdSb ends, before relaxing and in one cell of its face, in ScPdSb, ScPdSb at 2.2 Å", "BaTe ends, before relaxing and in one cell of its face, in BaTe, BaTe at 3.5 Å"], "other_endings": [], "bonding": "shortest distance across 2.89 Å (Te–Pd, the film's atom first); contacts within 1.17 times their covalent radii and 0.7 Å of both atoms' shortest: Te–Pd 2.8 per nm² at 2.89–3.07 Å, Te–Sc 2.8 per nm² at 2.95–3.37 Å, Ba–Pd 1.4 per nm² at 3.09–3.41 Å, Ba–Sb 4.9 per nm² at 3.26–3.97 Å, Ba–Sc 2.1 per nm² at 3.63–3.78 Å", "structure": {"cell_A": [[-8.949, 6.328, 0.0], [-4.475, -12.656, 0.0], [0.0, 0.0, 56.0]], "symbols": "Sc Pd Sb Sc Pd Sb Sc Pd Sb Sc Pd Sb Sc Pd Sb Sc Pd Sb Sc Pd Sb Sc Pd Sb Sc Pd Sb Sc Pd Sb Sc Pd Sb Sc Pd Sb Sc Pd Sb Sc Pd Sb Sc Pd Sb Sc Pd Sb Sc Pd Sb Sc Pd Sb Sc Pd Sb Sc Pd Sb Sc Pd Sb Sc Pd Sb Sc Pd Sb Sc Pd Sb Sc Pd Sb Sc Pd Sb Sc Pd Sb Sc Pd Sb Sc Pd Sb Sc Pd Sb Sc Pd Sb Sc Pd Sb Sc Pd Sb Sc Pd Sb Sc Pd Sb Sc Pd Sb Sc Pd Sb Sc Pd Sb Sc Pd Sb Sc Pd Sb Sc Pd Sb Sc Pd Sb Sc Pd Sb Sc Pd Sb Sc Pd Sb Sc Pd Sb Sc Pd Sb Sc Pd Sb Sc Pd Sb Sc Pd Sb Ba Te Ba Te Ba Te Ba Te Ba Te Ba Te Ba Te Ba Te Ba Te Ba Te Ba Te Ba Te Ba Te Ba Te Ba Te Ba Te Ba Te Ba Te Ba Te Ba Te Ba Te Ba Te Ba Te Ba Te Ba Te Ba Te Ba Te Ba Te Ba Te Ba Te Ba Te Ba Te Ba Te Ba Te Ba Te Ba Te", "substrate_atoms": 150, "positions_from_the_learned_potential_A": [[-6.71, -3.22, 7.89], [-8.94, -4.82, 7.87], [-6.7, -6.42, 7.6], [-8.95, -6.34, 9.96], [-6.71, -1.58, 10.02], [-8.95, -3.16, 9.99], [-6.71, -3.16, 12.23], [-8.95, -4.75, 12.23], [-6.71, -6.33, 12.23], [-8.95, -6.33, 14.46], [-6.71, -1.58, 14.46], [-8.95, -3.16, 14.46], [-6.71, -3.16, 16.7], [-8.95, -4.75, 16.7], [-6.71, -6.33, 16.7], [-8.95, -6.33, 18.94], [-6.71, -1.58, 18.94], [-8.95, -3.16, 18.94], [-6.71, -3.16, 21.18], [-8.95, -4.75, 21.18], [-6.71, -6.33, 21.18], [-8.95, -6.33, 23.37], [-6.7, -1.58, 23.42], [-8.96, -3.13, 23.37], [-6.67, -3.09, 25.7], [-8.96, -4.73, 25.52], [-6.7, -6.25, 25.61], [-8.95, -6.24, 27.74], [-6.62, -1.47, 28.01], [-8.95, -3.12, 27.68], [-6.71, 3.11, 7.89], [-8.94, 1.5, 7.87], [-6.7, -0.1, 7.6], [-8.95, -0.01, 9.96], [-6.71, 4.74, 10.02], [-8.95, 3.17, 9.99], [-6.71, 3.16, 12.23], [-8.95, 1.58, 12.23], [-6.71, -0.0, 12.23], [-8.95, 0.0, 14.46], [-6.71, 4.75, 14.46], [-8.95, 3.16, 14.46], [-6.71, 3.16, 16.7], [-8.95, 1.58, 16.7], [-6.71, 0.0, 16.7], [-8.95, 0.0, 18.94], [-11.19, -7.91, 18.94], [-8.95, 3.16, 18.94], [-6.71, 3.16, 21.18], [-8.95, 1.58, 21.18], [-6.71, -0.0, 21.18], [-8.95, -0.03, 23.38], [-6.71, 4.73, 23.4], [-8.95, 3.15, 23.4], [-6.71, 3.16, 25.64], [-8.95, 1.51, 25.56], [-6.67, 0.0, 25.68], [-8.93, -0.06, 27.76], [-11.19, -7.86, 27.81], [-8.92, 3.03, 27.82], [-2.23, -3.22, 7.89], [-4.47, -4.82, 7.87], [-11.18, -0.1, 7.6], [-4.47, -6.34, 9.96], [-2.24, -1.58, 10.02], [-4.47, -3.16, 9.99], [-2.24, -3.16, 12.23], [-4.47, -4.75, 12.23], [-2.24, -6.33, 12.23], [-4.47, -6.33, 14.46], [-2.24, -1.58, 14.46], [-4.47, -3.16, 14.46], [-2.24, -3.16, 16.7], [-4.47, -4.75, 16.7], [-2.24, -6.33, 16.7], [-4.47, -6.33, 18.94], [-2.24, -1.58, 18.94], [-4.47, -3.16, 18.94], [-2.24, -3.16, 21.18], [-4.47, -4.75, 21.18], [-2.24, -6.33, 21.18], [-4.47, -6.31, 23.42], [-2.24, -1.59, 23.43], [-4.47, -3.17, 23.41], [-2.21, -3.15, 25.7], [-4.47, -4.73, 25.65], [-2.29, -6.34, 25.74], [-4.65, -6.19, 28.05], [-2.15, -1.57, 28.03], [-4.4, -3.13, 27.88], [-6.71, -9.55, 7.89], [-4.47, 1.5, 7.87], [-2.23, -0.1, 7.6], [-4.47, -0.01, 9.96], [-6.71, -7.91, 10.02], [-8.95, -9.48, 9.99], [-6.71, -9.49, 12.23], [-4.47, 1.58, 12.23], [-2.24, 0.0, 12.23], [-4.47, 0.0, 14.46], [-6.71, -7.91, 14.46], [-4.47, 3.16, 14.46], [-6.71, -9.49, 16.7], [-4.47, 1.58, 16.7], [-2.24, 0.0, 16.7], [-4.47, 0.0, 18.94], [-6.71, -7.91, 18.94], [-8.95, -9.49, 18.94], [-6.71, -9.49, 21.18], [-4.47, 1.58, 21.18], [-2.24, 0.0, 21.18], [-4.47, -0.02, 23.39], [-6.71, -7.9, 23.4], [-8.94, -9.49, 23.38], [-6.71, -9.5, 25.6], [-4.45, 1.55, 25.59], [-2.23, -0.03, 25.7], [-4.35, 0.23, 27.96], [-6.68, -7.88, 27.72], [-8.94, -9.41, 27.76], [-11.18, -3.22, 7.89], [-4.47, -11.15, 7.87], [-11.18, -6.42, 7.6], [-8.95, 6.32, 9.96], [-11.19, -1.58, 10.02], [-4.47, -9.48, 9.99], [-11.19, -3.16, 12.23], [-4.47, -11.07, 12.23], [-11.19, -6.33, 12.23], [-4.47, -12.66, 14.46], [-11.19, -1.58, 14.46], [-4.47, -9.49, 14.46], [-11.19, -3.16, 16.7], [-4.47, -11.07, 16.7], [-11.19, -6.33, 16.7], [-4.47, -12.66, 18.94], [-11.19, -1.58, 18.94], [-4.47, -9.49, 18.94], [-11.19, -3.16, 21.18], [-4.47, -11.07, 21.18], [-11.19, -6.33, 21.18], [-8.95, 6.3, 23.37], [-11.2, -1.56, 23.44], [-4.48, -9.48, 23.38], [-11.24, -3.12, 25.7], [-4.5, -11.11, 25.55], [-11.19, -6.29, 25.59], [-8.91, 6.26, 27.71], [-11.33, -1.48, 28.07], [-4.55, -9.63, 27.86], [-3.39, -8.62, 48.31], [-8.98, -3.35, 48.4], [-8.99, -3.35, 44.89], [-3.4, -8.62, 44.87], [-3.4, -8.62, 41.36], [-8.99, -3.35, 41.36], [-8.99, -3.35, 37.82], [-3.4, -8.62, 37.82], [-3.34, -8.46, 34.31], [-8.98, -3.36, 34.35], [-8.95, -3.37, 30.94], [-3.12, -8.11, 30.78], [-1.16, -2.29, 48.31], [-6.75, 2.98, 48.4], [-6.75, 2.98, 44.89], [-1.16, -2.29, 44.87], [-1.16, -2.29, 41.36], [-6.76, 2.98, 41.36], [-6.76, 2.98, 37.82], [-1.16, -2.29, 37.82], [-1.14, -2.15, 34.31], [-6.79, 3.0, 34.19], [-6.78, 2.96, 30.62], [-1.12, -1.69, 30.76], [-3.39, 1.93, 48.31], [-4.51, -11.78, 48.4], [-4.51, -11.78, 44.89], [-3.4, 1.93, 44.87], [-3.4, 1.93, 41.36], [-4.52, -11.78, 41.36], [-4.52, -11.78, 37.82], [-3.4, 1.93, 37.82], [-3.49, 1.81, 34.33], [-4.46, -11.64, 34.4], [-4.56, -11.23, 31.07], [-3.6, 1.46, 30.88], [-10.11, -6.51, 48.31], [-6.75, -7.57, 48.4], [-6.75, -7.56, 44.89], [-10.11, -6.51, 44.87], [-10.11, -6.51, 41.36], [-6.76, -7.56, 41.36], [-6.76, -7.56, 37.82], [-10.11, -6.51, 37.82], [-10.12, -6.52, 34.33], [-6.82, -7.71, 34.27], [-7.01, -7.96, 30.78], [-10.41, -6.41, 30.3], [-5.63, -4.4, 48.31], [-2.27, -5.46, 48.4], [-2.28, -5.46, 44.89], [-5.63, -4.4, 44.87], [-5.64, -4.4, 41.36], [-2.28, -5.45, 41.36], [-2.28, -5.45, 37.82], [-5.64, -4.4, 37.82], [-5.64, -4.56, 34.31], [-2.19, -5.31, 34.18], [-2.08, -4.95, 30.6], [-5.74, -4.93, 30.84], [-7.87, -0.18, 48.31], [-4.51, -1.24, 48.4], [-4.51, -1.24, 44.89], [-7.87, -0.18, 44.87], [-7.88, -0.18, 41.36], [-4.52, -1.24, 41.36], [-4.52, -1.24, 37.82], [-7.88, -0.18, 37.82], [-7.87, -0.17, 34.31], [-4.59, -1.37, 34.4], [-4.58, -1.71, 31.02], [-7.67, -0.28, 30.44]], "relaxed_positions_A": [[-6.71, -3.22, 7.89], [-8.94, -4.82, 7.87], [-6.7, -6.42, 7.6], [-8.95, -6.34, 9.96], [-6.71, -1.58, 10.02], [-8.95, -3.16, 9.99], [-6.71, -3.16, 12.23], [-8.95, -4.75, 12.23], [-6.71, -6.33, 12.23], [-8.95, -6.33, 14.46], [-6.71, -1.58, 14.46], [-8.95, -3.16, 14.46], [-6.71, -3.16, 16.7], [-8.95, -4.75, 16.7], [-6.71, -6.33, 16.7], [-8.95, -6.33, 18.94], [-6.71, -1.58, 18.94], [-8.95, -3.16, 18.94], [-6.71, -3.16, 21.18], [-8.95, -4.75, 21.18], [-6.71, -6.33, 21.18], [-8.95, -6.34, 23.37], [-6.7, -1.58, 23.42], [-8.95, -3.14, 23.38], [-6.67, -3.08, 25.73], [-8.95, -4.75, 25.52], [-6.71, -6.24, 25.62], [-8.99, -6.25, 27.75], [-6.57, -1.43, 27.98], [-8.95, -3.13, 27.69], [-6.71, 3.11, 7.89], [-8.94, 1.5, 7.87], [-6.7, -0.1, 7.6], [-8.95, -0.01, 9.96], [-6.71, 4.74, 10.02], [-8.95, 3.17, 9.99], [-6.71, 3.16, 12.23], [-8.95, 1.58, 12.23], [-6.71, 0.0, 12.23], [-8.95, 0.0, 14.46], [-6.71, 4.75, 14.46], [-8.95, 3.16, 14.46], [-6.71, 3.16, 16.7], [-8.95, 1.58, 16.7], [-6.71, 0.0, 16.7], [-8.95, 0.0, 18.94], [-11.19, -7.91, 18.94], [-8.95, 3.16, 18.94], [-6.71, 3.16, 21.18], [-8.95, 1.58, 21.18], [-6.71, 0.0, 21.18], [-8.95, -0.03, 23.4], [-6.71, 4.74, 23.39], [-8.96, 3.15, 23.4], [-6.73, 3.16, 25.63], [-8.95, 1.5, 25.56], [-6.67, 0.01, 25.68], [-8.92, -0.07, 27.79], [-11.21, -7.85, 27.76], [-8.93, 3.03, 27.83], [-2.23, -3.22, 7.89], [-4.47, -4.82, 7.87], [-11.18, -0.1, 7.6], [-4.47, -6.34, 9.96], [-2.24, -1.58, 10.02], [-4.47, -3.16, 9.99], [-2.24, -3.16, 12.23], [-4.47, -4.75, 12.23], [-2.24, -6.33, 12.23], [-4.47, -6.33, 14.46], [-2.24, -1.58, 14.46], [-4.47, -3.16, 14.46], [-2.24, -3.16, 16.7], [-4.47, -4.75, 16.7], [-2.24, -6.33, 16.7], [-4.47, -6.33, 18.94], [-2.24, -1.58, 18.94], [-4.47, -3.16, 18.94], [-2.24, -3.16, 21.18], [-4.47, -4.75, 21.18], [-2.24, -6.33, 21.18], [-4.47, -6.32, 23.43], [-2.24, -1.59, 23.43], [-4.47, -3.17, 23.42], [-2.21, -3.15, 25.71], [-4.47, -4.75, 25.65], [-2.28, -6.33, 25.75], [-4.61, -6.2, 28.01], [-2.15, -1.52, 27.96], [-4.38, -3.13, 27.89], [-6.71, -9.55, 7.89], [-4.47, 1.5, 7.87], [-2.23, -0.1, 7.6], [-4.47, -0.01, 9.96], [-6.71, -7.91, 10.02], [-8.95, -9.48, 9.99], [-6.71, -9.49, 12.23], [-4.47, 1.58, 12.23], [-2.24, 0.0, 12.23], [-4.47, 0.0, 14.46], [-6.71, -7.91, 14.46], [-4.47, 3.16, 14.46], [-6.71, -9.49, 16.7], [-4.47, 1.58, 16.7], [-2.24, 0.0, 16.7], [-4.47, 0.0, 18.94], [-6.71, -7.91, 18.94], [-8.95, -9.49, 18.94], [-6.71, -9.49, 21.18], [-4.47, 1.58, 21.18], [-2.24, 0.0, 21.18], [-4.47, -0.02, 23.4], [-6.71, -7.89, 23.41], [-8.94, -9.49, 23.39], [-6.7, -9.51, 25.61], [-4.45, 1.54, 25.58], [-2.24, -0.02, 25.68], [-4.36, 0.22, 27.95], [-6.73, -7.88, 27.7], [-8.97, -9.43, 27.77], [-11.18, -3.22, 7.89], [-4.47, -11.15, 7.87], [-11.18, -6.42, 7.6], [-8.95, 6.32, 9.96], [-11.19, -1.58, 10.02], [-4.47, -9.48, 9.99], [-11.19, -3.16, 12.23], [-4.47, -11.07, 12.23], [-11.19, -6.33, 12.23], [-4.47, -12.66, 14.46], [-11.19, -1.58, 14.46], [-4.47, -9.49, 14.46], [-11.19, -3.16, 16.7], [-4.47, -11.07, 16.7], [-11.19, -6.33, 16.7], [-4.47, -12.66, 18.94], [-11.19, -1.58, 18.94], [-4.47, -9.49, 18.94], [-11.19, -3.16, 21.18], [-4.47, -11.07, 21.18], [-11.19, -6.33, 21.18], [-8.96, 6.3, 23.38], [-11.2, -1.56, 23.45], [-4.47, -9.48, 23.39], [-11.24, -3.11, 25.72], [-4.5, -11.12, 25.55], [-11.18, -6.29, 25.58], [-8.92, 6.27, 27.72], [-11.35, -1.45, 28.07], [-4.56, -9.63, 27.86], [-3.4, -8.62, 48.34], [-8.99, -3.35, 48.43], [-9.0, -3.35, 44.93], [-3.41, -8.62, 44.9], [-3.41, -8.62, 41.39], [-9.0, -3.35, 41.39], [-9.0, -3.35, 37.85], [-3.41, -8.62, 37.85], [-3.35, -8.47, 34.32], [-8.99, -3.36, 34.39], [-8.97, -3.37, 30.94], [-3.13, -8.14, 30.84], [-1.16, -2.29, 48.34], [-6.76, 2.98, 48.43], [-6.76, 2.98, 44.93], [-1.17, -2.29, 44.9], [-1.17, -2.29, 41.39], [-6.77, 2.98, 41.39], [-6.77, 2.98, 37.85], [-1.17, -2.29, 37.85], [-1.15, -2.17, 34.31], [-6.79, 3.0, 34.24], [-6.77, 2.94, 30.61], [-1.12, -1.74, 30.81], [-3.4, 1.93, 48.34], [-4.52, -11.78, 48.43], [-4.52, -11.78, 44.93], [-3.41, 1.93, 44.9], [-3.41, 1.93, 41.39], [-4.53, -11.78, 41.39], [-4.53, -11.78, 37.85], [-3.41, 1.93, 37.85], [-3.49, 1.82, 34.36], [-4.47, -11.65, 34.43], [-4.56, -11.28, 31.08], [-3.59, 1.48, 30.94], [-10.11, -6.51, 48.34], [-6.76, -7.56, 48.43], [-6.76, -7.56, 44.93], [-10.12, -6.51, 44.9], [-10.12, -6.51, 41.39], [-6.77, -7.56, 41.39], [-6.77, -7.56, 37.85], [-10.12, -6.51, 37.85], [-10.13, -6.52, 34.32], [-6.82, -7.69, 34.31], [-6.94, -7.96, 30.79], [-10.37, -6.45, 30.36], [-5.64, -4.4, 48.34], [-2.28, -5.46, 48.43], [-2.29, -5.45, 44.93], [-5.64, -4.4, 44.9], [-5.65, -4.4, 41.39], [-2.29, -5.45, 41.39], [-2.29, -5.45, 37.85], [-5.65, -4.4, 37.85], [-5.65, -4.54, 34.34], [-2.21, -5.32, 34.24], [-2.11, -4.98, 30.57], [-5.75, -4.91, 30.9], [-7.88, -0.18, 48.34], [-4.52, -1.24, 48.43], [-4.52, -1.24, 44.93], [-7.88, -0.18, 44.9], [-7.88, -0.18, 41.39], [-4.53, -1.24, 41.39], [-4.53, -1.24, 37.85], [-7.88, -0.18, 37.85], [-7.89, -0.17, 34.28], [-4.6, -1.35, 34.43], [-4.56, -1.71, 31.03], [-7.68, -0.29, 30.48]], "largest_force_eV_per_A": 0.028}, "run_times": ["structure search with the learned potential PET-MAD and D3 (222 atoms): 185 s on 16 vCPUs (AMD EPYC).", "r²SCAN+rVV10 potentials and edges of a bulk crystal in our DFT code, 2 runs (2 to 3 atoms): 9 to 10 s each on 16 vCPUs (AMD EPYC, Intel Xeon).", "HSE06 band edges of a bulk crystal in our DFT code, 2 runs (2 to 3 atoms): 9 s each on 16 vCPUs (AMD EPYC).", "r²SCAN+rVV10 relaxation of a slab in our DFT code, 3 runs (72 to 222 atoms): 52 to 1,693 s each on 16 vCPUs (Intel Xeon).", "r²SCAN+rVV10 single point of a slab in our DFT code, 3 runs (72 to 222 atoms): 54 to 517 s each on 16 vCPUs (AMD EPYC, Intel Xeon)."]}